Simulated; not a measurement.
{"series": "Adsorption of oxidants on fluorinated bixbyite Y₂O₃(111), with 3.1 bridging F per nm²", "what_changes": "the oxidant", "about": "These values are gathered from the members' own records, and the series may have further members that aren't given here. A pair of members is compared in the methods that have both. The methods disagree on it if two put it in opposite orders, each by more than any stated margin, and it's otherwise too close to tell if one is within that margin. Signs are counted likewise. A percentage is null where the mean size is within the margin. Agreement between methods doesn't show that they're right.", "quantities": [{"quantity": "adsorption energy, in eV", "methods_and_checks": ["Plane-wave PAW DFT, with one adsorbate in a periodic slab's cell. A learned potential proposed the poses, r²SCAN+rVV10 relaxed the best, and the other functionals took its lowest structure, which they relaxed again on metals and left as it was elsewhere, so another form may be lower in them. Each value is for the lowest structure found in which the adsorbate stays whole, counted from the clean slab and the free adsorbate, and is negative for binding. A member that reacted in every start, or in effect in its lowest structure, is missing. Reactions weren't searched for and no barrier was calculated, so a member with no remark on a lower product may be only metastable too. Members can also differ in their cell, as each one's coverage shows, and unlike surfaces in their slab's thickness and in how fully they're ended."], "members": [{"member": "H2O", "note": "0.5 per nm²; O bonded to the surface's Y at 2.42 Å, hydrogen-bonded; its class is unchecked against measurements", "r²SCAN+rVV10": -1.1, "rev-vdW-DF2": -1.01, "RPBE-D3": -0.94, "HSE06-D3": -1.12, "ωB97M-V": -1.07}, {"member": "H2O2", "note": "0.5 per nm²; O bonded to the surface's Y at 2.43 Å, hydrogen-bonded; the search also met a lower product of a reaction, at -2.30 eV in r²SCAN+rVV10; its class is unchecked against measurements", "r²SCAN+rVV10": -1.36, "rev-vdW-DF2": -1.24, "RPBE-D3": -1.13, "HSE06-D3": -1.35, "ωB97M-V": -1.29}, {"member": "O2", "note": "0.5 per nm²; O bonded to the surface's Y at 2.88 Å; its class is unchecked against measurements", "r²SCAN+rVV10": -0.27, "rev-vdW-DF2": -0.22, "RPBE-D3": -0.13, "HSE06-D3": -0.17, "ωB97M-V": -0.21}, {"member": "O3", "note": "0.5 per nm²; O bonded to the surface's Y at 2.53 Å; its class is unchecked against measurements; its own record has a doubt", "r²SCAN+rVV10": -1.12, "rev-vdW-DF2": -1.05, "RPBE-D3": -0.75, "HSE06-D3": -0.55}, {"member": "N2O", "note": "0.5 per nm²; O bonded to the surface's Y at 2.63 Å; its class is unchecked against measurements", "r²SCAN+rVV10": -0.46, "rev-vdW-DF2": -0.37, "RPBE-D3": -0.32, "HSE06-D3": -0.48, "ωB97M-V": -0.51}, {"member": "CO2", "note": "0.5 per nm²; O bonded to the surface's Y at 2.41 Å; its class is unchecked against measurements", "r²SCAN+rVV10": -1.35, "rev-vdW-DF2": -1.04, "RPBE-D3": -0.55, "HSE06-D3": -1.37, "ωB97M-V": -1.34}], "agreement": {"margin": 0.05, "all methods": {"on_each_member's_sign": {"agree": 6, "disagree": 0}, "on_each_pair's_order": {"agree": 11, "disagree": 2, "too_close_to_tell": 2}}, "rev-vdW-DF2 against r²SCAN+rVV10": {"on_each_member's_sign": {"agree": 6, "disagree": 0}, "on_each_pair's_order": {"agree": 11, "disagree": 0, "too_close_to_tell": 4}, "mean_difference": 0.122, "mean_absolute_difference_as_percent_of_the_mean_size": 12.9, "mean_absolute_difference_in_changes_between_members_as_percent_of_their_mean_size": 17.8}, "RPBE-D3 against r²SCAN+rVV10": {"on_each_member's_sign": {"agree": 6, "disagree": 0}, "on_each_pair's_order": {"agree": 11, "disagree": 2, "too_close_to_tell": 2}, "mean_difference": 0.307, "mean_absolute_difference_as_percent_of_the_mean_size": 32.5, "mean_absolute_difference_in_changes_between_members_as_percent_of_their_mean_size": 49.9}, "HSE06-D3 against r²SCAN+rVV10": {"on_each_member's_sign": {"agree": 6, "disagree": 0}, "on_each_pair's_order": {"agree": 13, "disagree": 0, "too_close_to_tell": 2}, "mean_difference": 0.103, "mean_absolute_difference_as_percent_of_the_mean_size": 13.1, "mean_absolute_difference_in_changes_between_members_as_percent_of_their_mean_size": 41.0}, "ωB97M-V against r²SCAN+rVV10": {"on_each_member's_sign": {"agree": 5, "disagree": 0}, "on_each_pair's_order": {"agree": 9, "disagree": 0, "too_close_to_tell": 1}, "mean_difference": 0.024, "mean_absolute_difference_as_percent_of_the_mean_size": 4.8, "mean_absolute_difference_in_changes_between_members_as_percent_of_their_mean_size": 9.4}}}]}